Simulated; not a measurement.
{"formula": "SrB2Se6", "space_group": "Cmc2_1", "property": "dielectric response", "method": {"name": "r²SCAN perturbation theory for the field, and r²SCAN+rVV10 finite displacements for the vibrations, at 0 K", "program": "dft", "known_error": "In our tests against measurements, in r²SCAN, electronic permittivities of main-group and closed-shell compounds were typically 4% too high (65 crystals), and static ones under 20 were 4% off (85, mostly measured at room temperature)."}, "notes": ["The indices and the reflectance, at normal incidence, hold well below the gap and above the vibrations, and the polarisability is by Clausius and Mossotti's relation. A single permittivity is a mean over directions, and the single index and the reflectance follow from the mean electronic permittivity. The principal indices are listed lowest first, and the birefringence is their spread.", "Tensors have x along a and y in the plane of a and b, and a Born tensor is that of the atom at its site's listed position, with a row for each direction of the field. An element's sites are numbered in the structure's order.", "The listed frequencies are harmonic, at Γ and transverse, with each degenerate set given once. Stability away from Γ wasn't calculated.", "The static permittivity is for a cell that keeps its shape, so it leaves out any part from a piezoelectric strain.", "The remaining notes are on the crystal's structure and ground state.", "The gap in r²SCAN+rVV10 is typically 20 to 30% too narrow, by our tests."], "caution": "The crystal's structure or ground state is in some doubt; see the notes after the results.", "structure": {"cell": {"a": 12.31, "b": 6.878, "c": 10.429}, "sites": [["Sr", "4a", 0, 0.2133, 0], ["B", "8b", 0.1074, 0.2818, 0.4418], ["Se", "4a", 0, 0.1561, 0.3109], ["Se", "4a", 0, 0.3477, 0.5905], ["Se", "8b", 0.1776, 0.4858, 0.8547], ["Se", "8b", 0.2071, 0.0924, 0.531]], "relaxed_in": "r²SCAN+rVV10", "starting_structure": "a guess, made by putting other elements into another crystal's structure, and relaxing or resizing it with learned potentials"}, "values": {"static_permittivity": 8.78, "electronic_permittivity": 5.65, "ionic_permittivity": 3.13, "refractive_index": 2.38, "principal_refractive_indices": [2.205, 2.317, 2.594], "birefringence": 0.389, "reflectance_below_the_gap": 0.166, "electronic_polarisability_Å3_per_formula_unit": 32.0, "static_permittivity_tensor": [[11.1, 0, 0], [0, 8.23, 0], [0, 0, 6.98]], "electronic_permittivity_tensor": [[6.73, 0, 0], [0, 5.37, 0], [0, 0, 4.86]], "born_charges_e": [{"site": "Sr", "mean": 2.6, "tensor": [[2.61, 0, 0], [0, 3.17, 0.28], [0, -0.02, 2.01]]}, {"site": "B", "mean": 1.36, "tensor": [[1.93, 0.17, -0.01], [0.08, 1.29, -0.79], [0.02, -0.12, 0.87]]}, {"site": "Se1", "mean": -1.5, "tensor": [[-1.67, 0, 0], [0, -1.32, 0.21], [0, -0.22, -1.53]]}, {"site": "Se2", "mean": -1.55, "tensor": [[-2.14, 0, 0], [0, -1.41, 0.29], [0, -0.27, -1.1]]}, {"site": "Se3", "mean": -0.65, "tensor": [[-0.85, 0.1, 0.33], [0.09, -0.82, -0.15], [0.19, -0.08, -0.26]]}, {"site": "Se4", "mean": -0.49, "tensor": [[-0.48, -0.35, -0.36], [-0.27, -0.69, 0.44], [-0.21, 0.31, -0.3]]}], "infrared_active_frequencies_cm-1": [25, 49, 50, 57, 66, 96, 97, 98, 103, 105, 106, 107, 110, 116, 135, 140, 144, 149, 149, 172, 175, 176, 192, 192, 219, 240, 240, 273, 278, 279, 512, 549, 553, 560, 641, 641, 659, 661, 666], "permittivity_that_each_adds": [0.05, 0.01, 0.33, 0.84, 0.0, 0.18, 0.21, 0.06, 0.11, 0.07, 0.22, 0.09, 0.27, 0.1, 0.04, 0.01, 0.02, 0.0, 0.03, 0.01, 0.0, 0.12, 0.0, 0.01, 0.03, 0.0, 0.0, 0.0, 0.0, 0.0, 0.01, 0.02, 0.0, 0.18, 0.01, 0.04, 0.01, 0.04, 0.0], "other_optical_frequencies_cm-1": [23, 59, 98, 105, 113, 143, 172, 220, 272, 511, 559, 660], "highest_polar_longitudinal_frequency_cm-1": 670}, "ground_state": {"method": "r²SCAN+rVV10", "program": "dft", "energy_above_hull_meV_per_atom": 17, "magnetic_order": "none"}, "notes_on_the_results": {"notes": ["Of the 3.13 that the ions add to the mean permittivity, 0.84 comes from the vibration at 57 cm⁻¹ (kinetic energy 53% Sr and 46% Se), 0.33 from that at 50 cm⁻¹ (71% Se and 28% Sr) and 0.27 from that at 110 cm⁻¹ (65% Sr and 34% Se). The polar vibrations' mean frequency, weighted by what each adds and taken over inverse squares, is 76 cm⁻¹. That leaves out those under 50 cm⁻¹, which together add only 0.06.", "The lowest optical vibration's kinetic energy is 84% Se and 12% Sr, and the highest one's 93% B.", "The remaining notes are on the crystal's structure and ground state.", "Learned potentials relaxed some other structures of this formula and put them higher, and DFT didn't calculate them, so one may still be lower."]}, "run_times": {"this_property": ["r²SCAN+rVV10 finite-difference Γ-point phonons with their ground state (18 atoms, 48 k-points): 7.1 min on 16 vCPUs (Intel Xeon).", "r²SCAN DFPT permittivity and Born charges with their ground state (18 atoms, 48 k-points, further k-points of its own for the field's response): 32 s on 16 vCPUs (AMD EPYC).", "Together these used 2.0 vCPU-hours."]}}